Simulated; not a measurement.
{"material": "Cmcm HfGe₂(010) on Fm-3m ZrO₂(110)", "family": "metals on semiconductors and insulators", "design": {"substrate": "ZrO2 Fm-3m", "film": "HfGe2", "fit": 1}, "method": "One abrupt interface between two stoichiometric slabs in vacuum, at 0 K, with the film strained to the substrate. Indices are on the axes of each space group's standard setting. Each crystal was relaxed beforehand in r²SCAN+rVV10 in VASP. The learned potential PET-MAD ranked its faces and endings, and with D3 chose the arrangement, and but for magnetic metals and some other magnets set the film's thinning and inner displacements and each slab's far face, which DFT holds as they are. r²SCAN+rVV10 in our DFT code (PAW, 480 eV, dipole correction) relaxed up to 6 Å on each side of the interface, and the same atoms of each slab alone, for up to three pairs of endings. The values are those of the pair with the highest work of separation less the cost of its two cuts, which is the potential's less what the bare slabs gain in DFT. Band edges are those of the unstrained bulk crystals in HSE06, plus any spin–orbit shift from r²SCAN in VASP, lined up by the atoms' potentials in each slab's middle, and followed to the interface along any field there.", "check_against_measurements": {"summary": "The barriers were compared with published measurements on 249 pairs, whatever face was measured and with a pair's two barriers related by its measured gap, and were 0.45 eV off for electrons and 0.53 for holes (root mean square), with the largest misses on wide gaps. Their differences between two substrates under one metal beat predicting none, though for electrons only narrowly without the gaps of over 5 eV, but those between two metals on one substrate didn't: they were 0.44 eV off against 0.38, though 70% of those measured at 0.2 eV or more had the right sign. The works were compared with those of 62 pairs, mostly from liquid drops on ceramics or glass and then raised by 28% (the median by which the solid metals' calculated surface energies exceed their liquids' measured surface tensions), and were 0.76 J/m² too high on average, most of all on nitrides, SiC and diamond, and their differences were worse than predicting none (1.04 against 0.54 J/m²). The dipole is unchecked. Where two metals' barriers were calculated to differ by 0.65 eV or more, the measured difference was typically a third of that, so a ranking of metals is the calculation's, and may not hold in real contacts. The 25 electron barriers that were calculated at 0.6 eV or less, with 1.5 eV or more for holes, were 0.5 eV too low on average. About a fifth of the library was added after this comparison: most of its magnets, ordered alloys and semimetals, every crystal of over 24 atoms, and those with Pr, Nd or a noble gas. Eleven electron barriers with those metals, seven of them Cr's, were then 0.77 eV off, or 0.43 without Cr on BN, which was 2.2 eV too low. Three more were stopped unfinished.", "properties": {"electron barrier": {"bar": "missed, with an error in a change of substrate of 0.63 eV, against a bar of 0.40 and 1.31 for predicting no change", "least_change_taken_as_resolved": "0.65 eV"}, "hole barrier": {"bar": "missed, with an error in a change of substrate of 0.80 eV, against a bar of 0.40 and 1.71 for predicting no change", "least_change_taken_as_resolved": "0.8 eV"}}, "failed": {"a barrier's change between two metals on one substrate": "an error of 0.44 eV, against a bar of 0.40 and 0.38 for predicting no change", "work of separation": "an error in a change of 1.04 J/m², against a bar of 0.45 and 0.54 for predicting no change"}}, "known_limit": "Against measurements of liquid metals on crystals with a gap, this method's works of separation did worse than predicting no change. They are those of ideal, clean faces, and can be many times the measured ones, above all on diamond, SiC and nitrides. Our DFT code often warns that a k-mesh, which is shifted off Γ, lacks the crystal's symmetry. For 107 bulk crystals with that warning, the HSE06 gaps were within 0.1 eV of VASP's. Its effect on the slabs is untested.", "warnings": ["Nothing tests how far the two crystals would react in time, or whether this interface could be grown. Other faces, endings or oxygen contents can give very different values."], "caution": "Some of these results are doubtful; see the notes after them.", "substrate": {"formula": "ZrO2", "space_group": "Fm-3m", "lattice_lengths_A": [5.081, 5.081, 5.081], "face": "(110)", "cells_in_the_ending": 1, "outer_planes_before_relaxing": "ZrO₂, ZrO₂ at 1.8 Å", "on_the_relaxed_bare_face": "each element's outermost atom lies at a depth of 0.0 Å for O and 0.3 Å for Zr", "hse06_gap_eV": 5.0, "r2scan_rvv10_gap_without_spin_orbit_coupling_eV": 3.89, "spin_orbit_coupling_included": true, "bare_ionisation_energy_eV": 6.54, "bare_electron_affinity_eV": 1.54}, "film": {"formula": "HfGe2", "space_group": "Cmcm", "lattice_lengths_A": [3.78, 14.938, 3.733], "face": "(010)", "cells_in_the_ending": 1, "outer_planes_before_relaxing": "Hf, Ge at 0.7 Å, Ge at 2.5 Å", "on_the_relaxed_bare_face": "each element's outermost atom lies at a depth of 0.0 Å for Ge and 0.8 Å for Hf", "note": "The lattice lengths are the unstrained crystal's, and the bare levels the strained film's.", "bare_work_function_eV": 4.45}, "fit": "4 cells of HfGe₂(010) on 3 of ZrO₂(110), with [101] along [001], in 54.8 Å² and 147 atoms; the film is strained by +1.5% and −4.4% in the plane and +1.7% along its normal", "values": {"electron_barrier_eV": 0.69, "hole_barrier_eV": 4.3, "work_of_separation_J_per_m2": 1.62, "shortest_distance_across_A": 2.12, "interface_dipole_eV": 2.21}, "standard_errors": {}, "definitions": {"electron_barrier_eV": "The substrate's conduction edge less the Fermi level.", "hole_barrier_eV": "The Fermi level less the substrate's valence edge.", "work_of_separation_J_per_m2": "The energy to part the interface into two relaxed slabs, with the film still strained.", "shortest_distance_across_A": "The shortest distance between an atom of the substrate and one of the film.", "interface_dipole_eV": "How far joining raises the film's levels against the substrate's, from where a common vacuum level puts them."}, "search": ["the learned potential PET-MAD, with D3's dispersion, relaxed 32 placings of 2 pairs of endings, and has a work of separation of 1.81 J/m² for this one", "ZrO₂ ends, before relaxing and in one cell of its face, in ZrO₂, ZrO₂ at 1.8 Å", "HfGe₂ ends, before relaxing and in one cell of its face, in Hf, Ge at 0.7 Å, Ge at 2.5 Å"], "other_endings": ["in the same DFT with HfGe₂ ending in Ge₂, Hf at 2.2 Å, Ge at 2.9 Å, which ranks 0.74 J/m² behind: electron barrier 2.33 eV, hole barrier 2.66 eV, dipole +1.32 eV and work of separation 0.88 J/m², with a bare work function of 5.20 eV for HfGe₂ and Ge–O nearest across (its joined cell's furthest atom, of Ge, moved 0.93 Å)"], "bonding": "shortest distance across 2.12 Å (Hf–O, the film's atom first); contacts within 1.17 times their covalent radii and 0.7 Å of both atoms' shortest: Hf–O 5.5 per nm² at 2.12–2.14 Å, Ge–Zr 5.5 per nm² at 3.05–3.37 Å, Hf–Zr 1.8 per nm² at 3.09 Å", "structure": {"cell_A": [[0.0, 5.081, 0.0], [-10.778, 0.0, 0.0], [0.0, 0.0, 48.0]], "symbols": "Zr O O Zr O O Zr O O Zr O O Zr O O Zr O O Zr O O Zr O O Zr O O Zr O O Zr O O Zr O O Zr O O Zr O O Zr O O Zr O O Zr O O Zr O O Zr O O Zr O O Zr O O Zr O O Zr O O Zr O O Zr O O Zr O O Zr O O Zr O O Zr O O Zr O O Zr O O Zr O O Zr O O Ge Ge Hf Ge Ge Hf Ge Ge Hf Ge Ge Hf Ge Ge Hf Ge Ge Hf Ge Ge Hf Ge Ge Hf Ge Ge Hf Ge Ge Hf Ge Ge Hf Ge Ge Hf Ge Ge Hf Ge Ge Hf Ge Ge Hf Ge Ge Hf", "substrate_atoms": 99, "positions_from_the_learned_potential_A": [[-7.18, 5.08, 7.56], [-5.39, 1.23, 7.3], [-5.39, 3.86, 7.3], [-5.39, 2.54, 8.96], [-7.18, 3.8, 9.14], [-7.18, 1.27, 9.14], [-7.19, 0.0, 11.0], [-5.39, 1.27, 10.93], [-5.39, 3.82, 10.93], [-5.39, 2.54, 12.72], [-7.19, 3.81, 12.72], [-7.19, 1.27, 12.72], [-7.19, 0.0, 14.52], [-5.39, 1.27, 14.52], [-5.39, 3.81, 14.52], [-5.39, 2.54, 16.31], [-7.19, 3.81, 16.31], [-7.19, 1.27, 16.31], [-7.19, 0.0, 18.11], [-5.39, 1.27, 18.11], [-5.39, 3.81, 18.11], [-5.39, 2.54, 19.91], [-7.19, 3.81, 19.91], [-7.19, 1.27, 19.91], [-7.18, 5.05, 21.67], [-5.41, 1.16, 21.65], [-5.4, 3.73, 21.78], [-5.39, 2.61, 23.49], [-7.43, 3.94, 23.51], [-7.04, 1.37, 23.65], [-7.06, 0.05, 25.33], [-5.27, 1.21, 25.82], [-5.34, 3.91, 24.98], [-3.59, 5.08, 7.56], [-1.8, 1.23, 7.3], [-1.8, 3.86, 7.3], [-1.79, 2.54, 8.96], [-3.59, 3.8, 9.14], [-3.59, 1.27, 9.14], [-3.59, 0.0, 11.0], [-1.8, 1.27, 10.93], [-1.8, 3.82, 10.93], [-1.8, 2.54, 12.72], [-3.59, 3.81, 12.72], [-3.59, 1.27, 12.72], [-3.59, 0.0, 14.52], [-1.8, 1.27, 14.52], [-1.8, 3.81, 14.52], [-1.8, 2.54, 16.31], [-3.59, 3.81, 16.31], [-3.59, 1.27, 16.31], [-3.59, 0.0, 18.11], [-1.8, 1.27, 18.11], [-1.8, 3.81, 18.11], [-1.8, 2.54, 19.91], [-3.59, 3.81, 19.91], [-3.59, 1.27, 19.91], [-3.61, 0.02, 21.65], [-1.88, 1.27, 21.74], [-1.61, 3.79, 21.75], [-1.79, 2.47, 23.48], [-3.38, 3.87, 23.43], [-3.75, 1.34, 23.51], [-3.62, 0.01, 25.18], [-1.84, 1.24, 25.15], [-2.03, 3.83, 25.71], [-10.78, 5.08, 7.56], [-8.98, 1.23, 7.3], [-8.98, 3.86, 7.3], [-8.98, 2.54, 8.96], [-10.78, 3.8, 9.14], [-10.78, 1.27, 9.14], [-0.0, 0.0, 11.0], [-8.98, 1.27, 10.93], [-8.98, 3.82, 10.93], [-8.98, 2.54, 12.72], [0.0, 3.81, 12.72], [0.0, 1.27, 12.72], [0.0, 0.0, 14.52], [-8.98, 1.27, 14.52], [-8.98, 3.81, 14.52], [-8.98, 2.54, 16.31], [0.0, 3.81, 16.31], [0.0, 1.27, 16.31], [0.0, 0.0, 18.11], [-8.98, 1.27, 18.11], [-8.98, 3.81, 18.11], [-8.98, 2.54, 19.91], [0.0, 3.81, 19.91], [0.0, 1.27, 19.91], [-10.75, 5.08, 21.59], [-8.87, 1.24, 21.79], [-9.13, 3.73, 21.75], [-8.94, 2.38, 23.58], [-10.7, 3.56, 24.01], [-0.0, 1.14, 23.39], [-0.23, 0.05, 25.25], [-9.09, 0.96, 25.31], [-7.87, 3.44, 26.03], [-6.02, 4.68, 40.7], [-6.02, 2.14, 40.67], [-7.36, 0.86, 38.39], [-4.67, 0.86, 37.93], [-8.71, 4.67, 36.08], [-6.02, 4.67, 35.32], [-4.67, 0.86, 33.16], [-7.36, 0.86, 33.15], [-6.08, 2.07, 31.02], [-5.88, 4.57, 30.09], [-7.45, 0.85, 28.56], [-7.59, 3.39, 28.0], [-0.63, 4.68, 40.7], [-0.63, 2.14, 40.67], [-1.98, 0.86, 38.39], [-10.06, 0.86, 37.93], [-3.32, 4.67, 36.08], [-0.63, 4.67, 35.32], [-10.06, 0.86, 33.16], [-1.97, 0.86, 33.15], [-0.73, 2.08, 31.01], [-0.52, 4.55, 30.01], [-2.08, 0.95, 28.43], [-2.14, 3.51, 27.74], [-8.71, 2.14, 40.7], [-8.71, 4.68, 40.67], [-10.06, 3.4, 38.39], [-7.36, 3.4, 37.93], [-0.63, 2.13, 36.08], [-8.71, 2.13, 35.32], [-7.36, 3.4, 33.16], [-10.06, 3.4, 33.15], [-8.65, 4.72, 31.05], [-8.83, 2.21, 30.26], [-10.27, 3.63, 27.69], [-10.08, 1.07, 28.13], [-3.32, 2.14, 40.7], [-3.32, 4.68, 40.67], [-4.67, 3.4, 38.39], [-1.98, 3.4, 37.93], [-6.02, 2.13, 36.08], [-3.32, 2.13, 35.32], [-1.97, 3.4, 33.16], [-4.67, 3.4, 33.15], [-3.26, 4.76, 30.98], [-3.46, 2.27, 30.09], [-4.88, 3.61, 27.75], [-4.84, 1.06, 27.94]], "relaxed_positions_A": [[-7.18, 5.08, 7.56], [-5.39, 1.23, 7.3], [-5.39, 3.86, 7.3], [-5.39, 2.54, 8.96], [-7.18, 3.8, 9.14], [-7.18, 1.27, 9.14], [-7.19, 0.0, 11.0], [-5.39, 1.27, 10.93], [-5.39, 3.82, 10.93], [-5.39, 2.54, 12.72], [-7.19, 3.81, 12.72], [-7.19, 1.27, 12.72], [-7.19, 0.0, 14.52], [-5.39, 1.27, 14.52], [-5.39, 3.81, 14.52], [-5.39, 2.54, 16.31], [-7.19, 3.81, 16.31], [-7.19, 1.27, 16.31], [-7.19, 0.0, 18.11], [-5.39, 1.27, 18.11], [-5.39, 3.81, 18.11], [-5.39, 2.54, 19.91], [-7.19, 3.81, 19.91], [-7.19, 1.27, 19.91], [-7.27, 5.08, 21.71], [-5.42, 1.3, 21.59], [-5.41, 3.87, 21.75], [-5.44, 2.54, 23.35], [-7.39, 3.67, 23.44], [-7.01, 1.11, 23.68], [-7.03, -0.28, 25.33], [-5.31, 0.89, 25.87], [-5.33, 3.61, 25.04], [-3.59, 5.08, 7.56], [-1.8, 1.23, 7.3], [-1.8, 3.86, 7.3], [-1.79, 2.54, 8.96], [-3.59, 3.8, 9.14], [-3.59, 1.27, 9.14], [-3.59, 0.0, 11.0], [-1.8, 1.27, 10.93], [-1.8, 3.82, 10.93], [-1.8, 2.54, 12.72], [-3.59, 3.81, 12.72], [-3.59, 1.27, 12.72], [-3.59, 0.0, 14.52], [-1.8, 1.27, 14.52], [-1.8, 3.81, 14.52], [-1.8, 2.54, 16.31], [-3.59, 3.81, 16.31], [-3.59, 1.27, 16.31], [-3.59, 0.0, 18.11], [-1.8, 1.27, 18.11], [-1.8, 3.81, 18.11], [-1.8, 2.54, 19.91], [-3.59, 3.81, 19.91], [-3.59, 1.27, 19.91], [-3.58, 0.01, 21.69], [-1.88, 1.41, 21.76], [-1.65, 3.95, 21.74], [-1.76, 2.44, 23.58], [-3.45, 3.67, 23.38], [-3.85, 1.14, 23.51], [-3.68, -0.17, 25.14], [-1.92, 1.07, 25.09], [-2.03, 3.64, 25.61], [-10.78, 5.08, 7.56], [-8.98, 1.23, 7.3], [-8.98, 3.86, 7.3], [-8.98, 2.54, 8.96], [-10.78, 3.8, 9.14], [-10.78, 1.27, 9.14], [-0.0, 0.0, 11.0], [-8.98, 1.27, 10.93], [-8.98, 3.82, 10.93], [-8.98, 2.54, 12.72], [0.0, 3.81, 12.72], [0.0, 1.27, 12.72], [0.0, 0.0, 14.52], [-8.98, 1.27, 14.52], [-8.98, 3.81, 14.52], [-8.98, 2.54, 16.31], [0.0, 3.81, 16.31], [0.0, 1.27, 16.31], [0.0, 0.0, 18.11], [-8.98, 1.27, 18.11], [-8.98, 3.81, 18.11], [-8.98, 2.54, 19.91], [0.0, 3.81, 19.91], [0.0, 1.27, 19.91], [-10.73, 5.13, 21.63], [-8.86, 1.5, 21.85], [-9.05, 4.05, 21.55], [-8.89, 2.21, 23.97], [-10.67, 3.46, 23.93], [0.02, 1.04, 23.49], [-0.3, -0.11, 25.27], [-9.07, 0.65, 25.37], [-8.07, 3.11, 25.85], [-6.15, 4.44, 40.68], [-6.15, 1.9, 40.65], [-7.5, 0.62, 38.37], [-4.81, 0.62, 37.91], [-8.85, 4.43, 36.06], [-6.15, 4.43, 35.3], [-4.8, 0.62, 33.14], [-7.5, 0.62, 33.14], [-6.2, 1.82, 30.99], [-6.06, 4.33, 30.11], [-7.55, 0.62, 28.53], [-7.67, 3.15, 27.95], [-0.77, 4.44, 40.68], [-0.76, 1.9, 40.65], [-2.11, 0.62, 38.37], [-10.19, 0.62, 37.91], [-3.46, 4.43, 36.06], [-0.76, 4.43, 35.3], [-10.19, 0.62, 33.14], [-2.11, 0.62, 33.14], [-0.84, 1.85, 30.96], [-0.68, 4.33, 30.03], [-2.19, 0.68, 28.37], [-2.23, 3.23, 27.68], [-8.85, 1.9, 40.68], [-8.85, 4.44, 40.65], [-10.2, 3.16, 38.37], [-7.5, 3.16, 37.91], [-0.76, 1.89, 36.06], [-8.85, 1.89, 35.3], [-7.5, 3.16, 33.14], [-10.19, 3.16, 33.14], [-8.79, 4.51, 31.0], [-8.93, 2.0, 30.23], [-10.34, 3.29, 27.71], [-10.17, 0.74, 28.09], [-3.46, 1.9, 40.68], [-3.46, 4.44, 40.65], [-4.81, 3.16, 38.37], [-2.11, 3.16, 37.91], [-6.15, 1.89, 36.06], [-3.46, 1.89, 35.3], [-2.11, 3.16, 33.14], [-4.8, 3.16, 33.14], [-3.4, 4.5, 30.94], [-3.55, 1.99, 30.1], [-4.97, 3.28, 27.63], [-4.93, 0.74, 27.95]], "largest_force_eV_per_A": 0.054}, "notes_on_the_results": {"warnings": ["The joined cell has rearranged, moving an atom of O in ZrO₂ by 1.3 Å, and another search could end elsewhere.", "Alone, the slab of HfGe₂ has rearranged, moving an atom of Ge by 1.3 Å, much as in the joined cell. Its bare levels are that slab's, and the work is measured against it."]}, "run_times": ["structure search with the learned potential PET-MAD and D3 (147 atoms): 421 s on 16 vCPUs (AMD EPYC).", "r²SCAN+rVV10 potentials and edges of a bulk crystal in our DFT code (3 atoms): 3 s on 16 vCPUs (AMD EPYC).", "HSE06 band edges of a bulk crystal in our DFT code (3 atoms): 7 s on 16 vCPUs (Intel Xeon).", "r²SCAN+rVV10 relaxation of a slab in our DFT code, 5 runs (48 to 147 atoms): 86 to 2,926 s each on 16 vCPUs (Intel Xeon).", "r²SCAN+rVV10 single point of a slab in our DFT code, 2 runs (147 atoms): 222 to 317 s each on 60 vCPUs (AMD EPYC, Intel Xeon).", "r²SCAN+rVV10 single point of a slab in our DFT code, 3 runs (48 to 99 atoms): 57 to 168 s each on 16 vCPUs (Intel Xeon)."]}